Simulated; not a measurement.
{"property": "migration barrier, by several methods", "host": "Si", "host_structure": "diamond-cubic", "defect": "interstitial Sn", "charge": 2, "unpaired_electrons": 0, "definition": "The highest point of the lowest path that was found on which the guest can travel without end in at least one direction, counted from the defect's lowest form (a form is a relaxed local minimum), at a fixed charge and spin. As for diffusion in equilibrium, the path needn't pass through that form, though a guest that starts there has to get out of it first. The guest may take a host atom's site while that atom stays beside it (within 3.3 Å for the lowest form, unless the path has a lower one, and about 4.7 Å on the way, or 0.3 Å more in the larger cell). It leaves out the energy to form the defect, and any trapping at others. That path is r²SCAN's, for travel in all three dimensions. A rough first look in r²SCAN tried the charges +4, +2 and 0, and set aside +4, for which it had no lowest form that held its carriers. This one was taken as the lowest of the rest over part of the gap. It needn't be the stable one at a given Fermi level.", "in_every_method": "The structures are r²SCAN's, in fixed supercells on the host's r²SCAN lattice, and the other methods' values are at those. A method shares the doubts of those that it builds on. There is no zero-point, thermal or spin–orbit term, and the two functionals have no added dispersion term. The values are for supercells with no spin polarisation, and a state with opposite moments on two parts of the defect can be lower. A charged cell has a uniform background, and no correction, which would nearly cancel in a barrier.", "check_against_measurements": "The measured barriers were of guests and vacancies, mostly in silicon, all under 2.1 eV, and none of a halogen. RPA+ and CCSD(T) came no nearer than r²SCAN. The search can miss a lower form or path, which no later method would mend, and a measured barrier can include trapping or be along a harder direction.", "methods": [{"method": "r²SCAN", "program": "dft", "how": "Plane-wave PAW DFT, on the host's r²SCAN lattice, with the supercell fixed and all atoms free. Forms were relaxed from many starts and joined by climbing-image elastic bands, in r²SCAN at 420 eV, in 64 sites with 2×2×2 k-points. The search then went on from its low forms and hops in 216 sites with one mean-value k-point. In all it took 71 relaxations and 44 bands in r²SCAN. r²SCAN's barrier is from single points on the deciding structures, at 520 eV with 2×2×2 k-points. Those runs were made earlier, and aren't among the times below.", "known_error": "It missed 20 measured barriers in covalent semiconductors by 0.11 eV on average (at worst 0.75 too low).", "barrier_eV": 1.32}, {"method": "HSE06", "program": "dft", "how": "r²SCAN's value, plus the change from r²SCAN to HSE06 in self-consistent single points, in 64 sites at 520 eV with 2×2×2 k-points.", "known_error": "It missed 20 measured barriers in covalent semiconductors by 0.14 eV on average (at worst 0.76 too low).", "doubts": ["Some of these results are doubtful; see the notes after them."], "barrier_eV": 1.23, "notes_on_the_results": {"doubts": ["In earlier runs, with structures that HSE06 relaxed itself, its barrier was 1.37 eV, so r²SCAN's may not suit this or the later methods."]}}, {"method": "RPA+ on r²SCAN's orbitals", "program": "dft", "how": "r²SCAN's value, plus the change from r²SCAN to exact exchange with random-phase correlation and a local short-range correction, evaluated once on r²SCAN's orbitals. That is for the whole cell of 64 sites at 500 eV, without the cores' correlation, at the one k-point (½, ½, 0).", "known_error": "It missed 19 measured barriers in covalent semiconductors by 0.11 eV on average (at worst 0.78 too low). Another k-point moved its change by up to 0.24 eV in a test with a small gap, and by 0.03 or less in four others.", "barrier_eV": 1.09, "each_run_with_its_scf": ["7.4 minutes on 32 vCPUs, with 14 GiB", "5.8 minutes on 32 vCPUs, with 14 GiB"]}, {"method": "RPA+ on HSE06's orbitals", "program": "dft", "how": "HSE06's value, plus the change from HSE06 to exact exchange with random-phase correlation and a local short-range correction, evaluated once on HSE06's orbitals. That is for the whole cell of 64 sites at 500 eV, without the cores' correlation, at the one k-point (½, ½, 0).", "known_error": "It missed 20 measured barriers in covalent semiconductors by 0.11 eV on average (at worst 0.77 too low). Other k-points moved its change by up to 0.05 eV in five hops in Si and Ge.", "doubts": ["Some of these results are doubtful; see the notes after them."], "barrier_eV": 1.09, "each_run_with_its_scf": ["7.7 minutes on 32 vCPUs, with 19 GiB", "6.3 minutes on 32 vCPUs, with 19 GiB"], "notes_on_the_results": {"doubts": ["The program warned of gap_may_close, as given below."]}}, {"method": "CCSD(T) embedded in RPA+", "program": "dft", "how": "The value in RPA+ on HSE06's orbitals, plus the change when coupled cluster with singles, doubles and perturbative triples replaces it for 78 electrons on and around 1 Sn and 10 Si, in the same cell and at the same k-point. It keeps about 8 to 11 virtual natural orbitals for each occupied one, with an MP2 correction for more. The rest of the crystal stays in RPA+.", "known_error": "It missed 20 measured barriers in covalent semiconductors by 0.11 eV on average (at worst 0.73 too low). A larger region or more virtual orbitals moved it by up to 0.03 eV in five simple closed-shell hops.", "doubts": ["Some of these results are doubtful; see the notes after them."], "barrier_eV": 1.13, "each_run_with_its_scf_and_rpa": ["62.3 minutes on 32 vCPUs, with 43 GiB", "69.1 minutes on 32 vCPUs, with 43 GiB"], "notes_on_the_results": {"doubts": ["The program warned of gap_may_close, as given below."]}}], "warnings_in_those_runs": {"gap_may_close": "In an SCF for embedding: The band gap may be spurious or overestimated because this calculation uses exact exchange with too few k-points.", "correlation_precision": "With these settings, the correlated method runs partly below double precision."}, "structures": {"about": "r²SCAN's places in the smaller cell, in Å, of the atoms near the change, at the minimum and then at the saddle, where like atoms are paired by nearness. The saddle needn't lie beside the minimum, so the arrows needn't show a single hop, and an atom's periodic image may be nearer to the guest than the place that is shown. A star marks CCSD(T)'s region.", "unit_cell_ang": [[5.444, 0.0, 0.0], [0.0, 5.444, 0.0], [0.0, 0.0, 5.444]], "supercell_ang": [[0.0, -10.888, 0.0], [-10.888, 0.0, 0.0], [0.0, 0.0, -10.888]], "atoms": ["Sn* 0.00 0.00 0.00 → 0.55 -0.67 -0.67", "Si* -2.84 0.00 0.01 → -0.91 0.75 0.75", "Si* 1.34 -1.51 -1.50 → 1.95 -2.12 -2.11", "Si* -0.16 -2.77 -2.76 → -0.21 -2.82 -2.81", "Si* 2.61 -2.77 0.00 → 2.66 -2.83 0.06", "Si* 2.61 -0.01 -2.76 → 2.66 0.06 -2.81", "Si* -1.56 -1.49 1.49 → -1.61 -1.42 1.46", "Si* -1.56 1.49 -1.49 → -1.62 1.46 -1.42", "Si* 1.34 1.50 1.51 → 1.27 1.45 1.46", "Si* -4.30 1.41 1.41 → -4.25 1.36 1.37", "Si* -4.30 -1.41 -1.41 → -4.25 -1.36 -1.36", "Si -2.90 0.00 2.79 → -2.94 -0.01 2.78", "Si -2.91 -2.79 0.00 → -2.90 -2.73 -0.02", "Si -2.91 2.78 0.01 → -2.94 2.78 0.00", "Si -2.91 -0.01 -2.78 → -2.89 -0.02 -2.72", "Si -5.65 0.00 0.00 → -5.59 0.00 0.00", "Si 1.22 -4.10 -4.10 → 1.20 -4.15 -4.14", "Si -0.16 2.76 2.77 → -0.15 2.78 2.78", "Si 3.94 -1.36 -4.12 → 3.99 -1.36 -4.14", "Si 3.94 -4.12 -1.36 → 3.99 -4.15 -1.35"]}, "run_times": ["r²SCAN single point, in the DFT code, 2 runs (65 atoms): 12 to 13 s each on 16 vCPUs (AMD EPYC).", "HSE06 single point, in the DFT code, 2 runs (65 atoms): 60 to 65 s each on 16 vCPUs (AMD EPYC).", "RPA+ single point on r²SCAN's orbitals, in the DFT code, 2 runs (65 atoms): 353 to 444 s each on 32 vCPUs (AMD EPYC).", "RPA+ single point on HSE06's orbitals, in the DFT code, 2 runs (65 atoms): 382 to 461 s each on 32 vCPUs (AMD EPYC).", "CCSD(T) within RPA+ single point on HSE06's orbitals, in the DFT code, 2 runs (65 atoms): 3,738 to 4,148 s each on 32 vCPUs (AMD EPYC)."]}